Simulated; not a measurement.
{"reaction": "Ru(chd)(CO)2 + SiH4 → RuH(SiH3)(chd)(CO)2", "what": "Oxidative addition in the gas: the metal inserts into the Si–H bond of SiH4.", "abbreviations": {"chd": "1,3-cyclohexadiene, C6H8"}, "about": "One reaction of two uncharged molecules in the gas. The first is a precursor for atomic layer or chemical vapour deposition, a fragment of one or the product of its earlier exchanges, and the other a co-reactant, etchant, by-product or radical that it may meet. Such reactions run where doses overlap, and are only analogues of those on a surface. The reaction was listed by rule, so the same pair may react faster in another way, and its molecules may never have been made. Each is taken as a monomer, though some, such as BH3 and many of Al's, dimerise. Formulas show which atoms are joined, and no multiple bonds.", "method": {"program": "PySCF 2.15.1, in Gaussian basis sets with density fitting. Elements beyond Kr have scalar-relativistic core potentials, and lighter ones no relativity.", "search": "The learned potential OrbMol-v2 searched each molecule's shapes, conformers and spins. It sought the path from random guesses with the bonds half made, and by drawing the free molecules together, and followed each saddle down on both sides. Isomers of one complex are taken to interconvert freely.", "structures": "The lowest few forms of each molecule and the lowest path's saddles were relaxed in ωB97X-D3(BJ), in def2-TZVP with def2-SVP on C and H. So were that path's intermediates, and the reactants' complex and the deepest one where the potential binds them by over 34 kJ/mol, in one whole spin. That functional also gave the harmonic vibrations (by finite differences), the dipoles, the Mayer bond orders and the Hirshfeld charges, whose free atoms are spherical, spin-restricted Hartree–Fock ones.", "energies": "Single points on those structures in def2-TZVPD, with no counterpoise correction. ωB97M-V is the main method, and each molecule has the spin that is lowest in it. Open shells are unrestricted, and so is a singlet saddle, pair's complex or molecule with a partly filled d shell, where ωB97X-D3(BJ) finds that lower. Those states were tested for stability only in that functional, from which the others start. The d⁰ molecules of Cr, Ru and Os were tested too, unless a doubt says otherwise, but are taken as open shells only where all four functionals prefer that by 8 kJ/mol or more, since exact exchange favours it. Other singlet molecules are restricted and untested. r²SCAN has no exact exchange, and usually puts barriers too low. Spin–orbit coupling is left out, but for the levels of free O, OH and halogen atoms, which are from separate first-order PBE0 runs in our DFT code.", "thermal_terms": "Ideal gases at 1 bar, of rigid rotors with unscaled harmonic vibrations, each in one conformer. The entropy of modes under about 100 cm⁻¹ is damped by Grimme's formula. All the methods share these terms.", "rates": "Transition-state theory from the free reactants over each saddle, with Eckart's tunnelling. That is in series with their meeting, as hard spheres 5 Å across, and with the products' parting, by detailed balance with such a meeting (or for a single product, with its falling apart at kT/h). They're forward rates, in the limit of high pressure, with any complex in a steady state. An error of 10 kJ/mol changes one eightfold at 300 °C. The shared entropies' error can be tenfold too, and isn't in the spread."}, "known_errors": ["Against measurements on small molecules, ωB97M-V missed three of our five marks. Its reaction enthalpies are off by 7 kJ/mol on average (8%) in 27 cases with no transition metal, which passed, and by 20 (24%) in 14 with one, which missed. Its 16 rates of abstraction are off threefold on average, which passed. Its 12 other rates are off twentyfold, and their changes between like cases by 106%, which missed. The worst are its only two of transition metals: Ti(NMe2)4 with NH3 is ten million times too slow, for no known reason, and Fe(CO)4 with H2, which changes spin, 20,000 times too fast. Its 20 activation energies are off by 7 kJ/mol (42%), which missed. In that order CCSD(T), which lacks that Ti case, is off by 6%, 16%, elevenfold, eightfold and 21%. Four more cases have no calculated rate. Nearly all the rates are of silanes and germanes, and none is of Mo, W, Ru, Rh or Ir, nor of an exchange between centres, a silylation, an addition to an oxo or a transfer of O.", "In 47 random cases with a rate, most of them small, a separate search from other random starts gave one over ten times higher in 1 (2%), by 300,000 times, and over ten times lower in 2.", "DFT refines only the potential's lowest saddle for a stage, unless that fails. "], "molecules": {"Ru(chd)(CO)2": {"spin": "singlet", "charges_e": ["Ru +0.30"], "dipole_D": 2.56, "symmetry_number": 1}, "SiH4": {"spin": "singlet", "reacting_bonds": ["Si–H 1.48 Å, order 0.96"], "charges_e": ["Si +0.29"], "dipole_D": 0.0, "symmetry_number": 12}, "RuH(SiH3)(chd)(CO)2": {"spin": "singlet", "reacting_bonds": ["Ru–Si 2.41 Å, order 0.72", "Ru–H 1.64 Å, order 0.57"], "charges_e": ["Ru +0.26"], "dipole_D": 2.84, "symmetry_number": 1}}, "the_parted_bond_in_the_product": "Si–H 1.90 Å, order 0.32", "reaction_enthalpy_at_298_K_kJ_mol": {"ωB97M-V": -110.9, "PW6B95-D3(BJ)": -97.1, "PBE0-D3(BJ)": -110.9, "r²SCAN-D4": -104.1, "range": "13.8 kJ/mol, 13% of their mean size", "signs": "agree"}, "of_which_zero_point_kJ_mol": 8.9, "reaction_entropy_at_298_K_J_mol_K": -153.7, "ωB97M-V_reaction_free_energy_at_1_bar_kJ_mol": {"100 °C": -53.3, "200 °C": -37.8, "300 °C": -22.5, "400 °C": -7.3}, "paths": [{"whole_spin": "singlet", "tries": 72, "path": "The lowest found. A lower one may exist.", "stages": [{"no_barrier": "On the potential the free reactants can fall together into the product with no barrier. ωB97X-D3(BJ) single points at 20 places on that approach, from +4 to -131 kJ/mol over those molecules in their lowest spins, show none over 4 kJ/mol, though one between two of them wouldn't show, and that functional and basis tend to bind more than ωB97M-V does."}]}], "rates": {"no_saddle": "The methods enter only by the reaction's free energy, so their agreement says nothing of the rate's error.", "°C": [100, 200, 300, 400], "log10_rate_constant_cm3_per_molecule_and_s": {"hard spheres": [-9.4, -9.3, -9.3, -9.3]}, "ωB97M-V_log10_chance_per_collision": [0.0, 0.0, 0.0, 0.0], "ωB97M-V_limited_at_300_°C_by": "the reactants' meeting, so this is only a ceiling, and the need to line up can make the real rate far lower"}, "doubts": ["A single product has to lose its energy in collisions, so at a reactor's low pressure the rate can be far lower, or the product may fall apart in another way."], "notes_on_the_results": {"doubts": ["In the product the parted bond is only 0.42 Å longer than it was, so some of it remains, as a bridge or as in a σ complex."]}, "run_times": ["search over shapes, conformers and spins, with the learned potential OrbMol-v2, 3 runs (5 to 24 atoms): 13 to 205 s each on 4 vCPUs (AMD EPYC, Intel Xeon).", "ωB97X-D3(BJ) relaxations and vibrations, and single points in four functionals, in PySCF (19 atoms): 1,998 s on 8 vCPUs (AMD EPYC).", "ωB97X-D3(BJ) relaxations and vibrations, and single points in four functionals, in PySCF (5 atoms): 24 s on 4 vCPUs (AMD EPYC).", "ωB97X-D3(BJ) relaxations and vibrations, and single points in four functionals, in PySCF (24 atoms): 5,177 s on 16 vCPUs (AMD EPYC).", "search for a reaction's path, with the learned potential OrbMol-v2 (24 atoms): 807 s on 16 vCPUs (AMD EPYC).", "ωB97X-D3(BJ) single points along a path, in PySCF (24 atoms): 822 s on 16 vCPUs (Intel Xeon)."]}